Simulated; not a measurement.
{"property": "segregation of a dopant, solute or vacancy to a planar fault", "host": "GaN", "host_structure": "wurtzite", "fault": "I2 stacking fault on (0 0 0 1)", "guest": "Fe on a site of Ga, neutral", "series": ["Guests on sites of Ga at the I2 stacking fault on (0 0 0 1) in wurtzite GaN"], "definition": "A segregation energy is that of the cell with the guest at a site, less that with it at the reference, 12.6 Å from the fault's middle. A negative one means that the fault binds the guest. The record is for this charge alone, which needn't be the stable one.", "method": "r²SCAN, with plane waves and PAW, in a fixed periodic cell of 240 sites, in which the faults lie 26 Å apart and the guest 11.0 Å from its images. The learned potential PET-MAD, which knows no charge, relaxed 24 starts, with the guest or its neighbours pushed off each site. r²SCAN relaxed every atom, from each ideal site, shaken and without symmetry. The plane waves faded out smoothly about a cutoff of 510 eV, with Gaussian smearing of 0.01 eV, and energies are taken to zero width. The k-mesh was 2×2×1, shifted off Γ. The DFT code's search for lower electronic states ran on each final structure, and included magnetic ones. HSE06 and PBEsol repeated the main sites as single points on r²SCAN's structures, at 480 and 480 eV. The structures were scaled by 1.000 for PBEsol, which brings the pure host to that functional's own volume. There is no spin–orbit coupling, and no vibration or temperature. Neighbours are listed out to 2.37 Å, or to 1.22 times the nearest one's distance if that is more.", "known_errors": "No segregation energy has been checked against a measurement. Wider or longer cells moved ten guests' energies by 0.003 eV (3%) on average, and at most by 0.019. A search with about three times the starts, and harder shakes, changed one of 32 cases drawn at random by over 0.01 eV: an interstitial H, by 0.08. None of those guests had a lone pair.", "segregation_energy_on_the_site_nearest_the_fault's_middle_eV": {"r2SCAN": -0.005, "HSE06": 0.001, "PBEsol": -0.017}, "agreement": "A method is within 0.01 of zero, so the sign is unsure. They span 0.018, or 235% of their mean size.", "lowest_site_near_the_fault": {"height_ang": 2.92, "segregation_energy_eV": {"r2SCAN": -0.007, "HSE06": 0.0, "PBEsol": -0.019}}, "sites": [{"height_ang": 0.32, "segregation_energy_eV": {"r2SCAN": -0.005, "HSE06": 0.001, "PBEsol": -0.017}, "r2SCAN": {"without_the_guest": {"stacking": "cubic", "neighbours_ang": "3 N at 1.947, 1 N at 1.954", "bader_charge_e": 1.66}, "neighbours_ang": "3 N at 1.963, 1 N at 1.971", "move_off_the_site_ang": 0.0, "bader_charge_e": 1.52, "moment_muB": 3.89, "gap_on_a_mesh_that_misses_the_band_edges_eV": 2.07}}, {"height_ang": -2.28, "segregation_energy_eV": {"r2SCAN": 0.005, "HSE06": 0.004, "PBEsol": 0.004}, "r2SCAN": {"without_the_guest": {"stacking": "cubic", "neighbours_ang": "3 N at 1.946, 1 N at 1.954", "bader_charge_e": 1.66}, "neighbours_ang": "3 N at 1.965, 1 N at 1.971", "move_off_the_site_ang": 0.0, "bader_charge_e": 1.54, "moment_muB": 3.91, "gap_on_a_mesh_that_misses_the_band_edges_eV": 2.1}}, {"height_ang": 2.92, "segregation_energy_eV": {"r2SCAN": -0.007, "HSE06": 0.0, "PBEsol": -0.019}, "r2SCAN": {"without_the_guest": {"stacking": "hexagonal", "neighbours_ang": "3 N at 1.947, 1 N at 1.952", "bader_charge_e": 1.66}, "neighbours_ang": "4 N at 1.964", "move_off_the_site_ang": 0.0, "bader_charge_e": 1.53, "moment_muB": 3.9, "gap_on_a_mesh_that_misses_the_band_edges_eV": 2.08}}, {"height_ang": -4.87, "segregation_energy_eV": {"r2SCAN": 0.002}, "r2SCAN": {"without_the_guest": {"stacking": "hexagonal", "neighbours_ang": "3 N at 1.947, 1 N at 1.952", "bader_charge_e": 1.67}, "neighbours_ang": "4 N at 1.966", "move_off_the_site_ang": 0.0, "bader_charge_e": 1.54, "moment_muB": 3.91, "gap_on_a_mesh_that_misses_the_band_edges_eV": 2.11}}, {"height_ang": 10.69, "segregation_energy_eV": {"r2SCAN": 0.0}, "r2SCAN": {"without_the_guest": {"stacking": "hexagonal", "neighbours_ang": "3 N at 1.946, 1 N at 1.952", "bader_charge_e": 1.67}, "neighbours_ang": "4 N at 1.966", "move_off_the_site_ang": 0.0, "bader_charge_e": 1.54, "moment_muB": 3.91, "gap_on_a_mesh_that_misses_the_band_edges_eV": 2.1}}, {"height_ang": -12.64, "role": "the reference", "stands_at_eV": 0.0, "r2SCAN": {"without_the_guest": {"stacking": "hexagonal", "neighbours_ang": "3 N at 1.946, 1 N at 1.952", "bader_charge_e": 1.67}, "neighbours_ang": "4 N at 1.966", "move_off_the_site_ang": 0.0, "bader_charge_e": 1.54, "moment_muB": 3.91, "gap_on_a_mesh_that_misses_the_band_edges_eV": 2.1}}], "change_in_the_fault's_energy_for_each_percent_of_those_sites_mJ_per_m2": {"about": "It's an estimate for dilute guests spread at random, with no segregation. One part sums the energies on the 4 atomic planes of Ga nearest the fault, and is uncertain by about 0.4, from the reference alone. The other is from the fault's own stress, as each per cent changes the lattice by +0.013%, taken as alike along all axes.", "r2SCAN": 0.0, "its_parts": {"from_the_sites": -0.1, "from_the_lattice": 0.1}}, "relaxation_volume_at_the_reference_from_the_cell's_pressure_r2SCAN_ang3": 0.9, "clean_fault_r2SCAN": {"energy_mJ_per_m2": 52.3, "expansion_along_the_normal_ang": 0.009, "volume_for_each_site_ang3": 11.38}, "perfect_crystal_r2SCAN": {"space_group": "P6_3mc (186)", "unstrained_cell_to_which_the_indices_refer": {"a_ang": 3.184, "b_ang": 3.184, "c_ang": 5.184, "alpha": 90.0, "beta": 90.0, "gamma": 120.0}, "bulk_modulus_at_fixed_shape_and_sites_GPa": 197, "unstrained_gap_eV": 2.37}, "structures_r2SCAN": {"about": "The atoms are those nearest the guest, in Å from it, with z along the fault's normal.", "cell_ang": [[9.551, -5.514, 0.0], [0.0, 11.029, 0.0], [-1.592, -0.919, 25.93]], "at_a_height_of_0.32_ang": ["Fe 0.000 0.000 0.000", "N -1.605 -0.926 -0.648", "N 0.000 1.853 -0.648", "N 1.605 -0.926 -0.648", "N 0.000 0.000 1.971", "Ga 1.594 0.921 2.597", "Ga 0.000 -1.841 2.597", "Ga -1.595 0.921 2.598", "Ga -1.592 -0.919 -2.600", "Ga 0.000 1.839 -2.600", "Ga 1.593 -0.919 -2.600", "Ga -1.592 -2.760 -0.001", "Ga -1.594 2.759 0.000", "Ga 1.594 2.759 -0.001", "Ga 3.187 0.001 -0.001", "Ga 1.592 -2.760 -0.001", "Ga -3.187 0.001 -0.001"], "at_the_reference": ["Fe 0.000 0.000 0.000", "N 0.000 0.000 1.966", "N -1.609 -0.929 -0.645", "N 1.609 -0.929 -0.645", "N 0.000 1.858 -0.645", "Ga -1.594 -0.920 -2.594", "Ga 1.594 -0.920 -2.594", "Ga 0.000 1.841 -2.594", "Ga -1.595 -0.921 2.596", "Ga 1.595 -0.921 2.596", "Ga 0.000 1.842 2.596", "Ga 1.594 2.760 0.002", "Ga 3.187 0.001 0.002", "Ga -1.593 -2.761 0.002", "Ga 1.593 -2.761 0.002", "Ga -3.187 0.001 0.002", "Ga -1.594 2.760 0.002", "N 0.000 0.000 -3.232"]}, "run_times": ["r²SCAN relaxation of the perfect crystal, in the DFT code (4 atoms): 12 s on 8 vCPUs (AMD EPYC).", "r²SCAN relaxation of a fault, with single points of it and of the perfect crystal, in the DFT code (20 atoms): 42 s on 16 vCPUs (AMD EPYC).", "a search of a guest's sites and forms on the learned potential PET-MAD (240 atoms): 92 s on 16 vCPUs (Intel Xeon).", "r²SCAN runs of the wide cell without a guest, in the DFT code, 2 runs (240 atoms): 62 to 125 s each on 16 vCPUs (AMD EPYC, Intel Xeon).", "r²SCAN relaxation and single point of a guest at one site, in the DFT code, 6 runs (240 atoms): 1,033 to 2,854 s each on 16 vCPUs (AMD EPYC, Intel Xeon).", "HSE06 single points on r²SCAN's structures, in the DFT code (240 atoms): 13,226 s on 32 vCPUs (Intel Xeon).", "PBEsol search for the perfect crystal's volume, in the DFT code (4 atoms): 4 s on 8 vCPUs (AMD EPYC).", "PBEsol single points on r²SCAN's structures, in the DFT code, 4 runs (240 atoms): 669 to 1,292 s each on 16 vCPUs (AMD EPYC 9755, Intel Xeon 6975P-C)."]}